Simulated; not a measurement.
{"formula": "Li11GeAs5", "space_group": "Cm", "property": "band gap", "method": {"name": "HSE06, without phonons or spin–orbit coupling, but for the values that name the coupling", "program": "dft", "known_error": "In our tests on 27 semiconductors to which it gave under 1 eV, HSE06 missed the measured gap by 0.2 eV on average."}, "notes": ["The change that spin–orbit coupling makes to the gap is from HSE06 made self-consistent with it.", "Coordinates of k are in the reciprocal axes of the conventional cell."], "caution": "Some of these results are doubtful; see the notes after them.", "values": {"band_gap_eV": 0.19, "gap_type": "direct", "valence_top_at": "zone-boundary point k = (1, 0, −0.5)", "conduction_bottom_at": "zone-boundary point k = (1, 0, −0.5)", "least_direct_gap_eV": 0.19, "band_gap_with_spin_orbit_eV": 0.19, "least_direct_gap_with_spin_orbit_eV": 0.19}, "structure": {"cell": {"a": 14.229, "b": 4.238, "c": 10.591, "beta": 118.61}, "sites": [["Li", "2a", 0, 0, 0], ["Li", "2a", 0.0016, 0, 0.5201], ["Li", "2a", 0.1784, 0, 0.8223], ["Li", "2a", 0.1988, 0, 0.3285], ["Li", "2a", 0.3992, 0, 0.2123], ["Li", "2a", 0.5659, 0, 0.1628], ["Li", "2a", 0.6001, 0, 0.9319], ["Li", "2a", 0.5999, 0, 0.4415], ["Li", "2a", 0.789, 0, 0.7297], ["Li", "2a", 0.7998, 0, 0.2482], ["Li", "2a", 0.816, 0, 0.0151], ["Ge", "2a", 0.4064, 0, 0.6509], ["As", "2a", 0.0027, 0, 0.2658], ["As", "2a", 0.2018, 0, 0.0861], ["As", "2a", 0.3898, 0, 0.8735], ["As", "2a", 0.5851, 0, 0.6783], ["As", "2a", 0.8055, 0, 0.5008]], "relaxed_in": "r²SCAN", "starting_structure": "a guess, made by putting other elements into another crystal's structure, and relaxing or resizing it with learned potentials"}, "ground_state": {"method": "r²SCAN", "program": "dft", "energy_above_hull_meV_per_atom": 14, "band_gap_eV": 0.0, "magnetic_order": "none"}, "notes_on_the_results": {"notes": ["In so narrow a gap the coupling may have inverted the bands, which this calculation doesn't check.", "The remaining notes are on the crystal's structure and ground state.", "The ground state's bands, in r²SCAN, touch or overlap only slightly, and that functional can close a real gap."]}, "run_times": {"this_property": ["HSE06 single point with band energies, 12 runs (17 atoms): from 18 s (24 k-points, bands at 5 k-points) to 73 s (24 k-points, bands at 10 k-points) on 16 vCPUs, summing to 7.8 min.", "r²SCAN+SOC single point with band energies (17 atoms, 108 k-points, with a search for the band edges over many further k-points): 86 s on 16 vCPUs (AMD EPYC).", "HSE06+SOC single point with band energies, 3 runs (17 atoms, 36 k-points): from 3.3 min (bands at 3 k-points) to 3.6 min (bands at 5 k-points) on 32 vCPUs (Intel Xeon), summing to 10 min.", "Together these used 8.0 vCPU-hours."]}}